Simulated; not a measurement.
{"formula": "RaCuO2", "space_group": "Cmcm", "property": "effective masses", "method": {"name": "r²SCAN without spin–orbit coupling or phonons, as the bare bands' conductivity masses, averaged over each edge's carriers at 300 K", "program": "The DFT code and BoltzTraP2 26.3.1", "known_error": "We have no test on magnets, whose masses depend strongly on the functional."}, "notes": ["A carrier's mass is the harmonic mean over directions.", "The distance to the next band is the least at one k-point, among the states within 0.1 eV of the edge.", "The masses are averaged over magnetic domains.", "The moments are held in their order, which a real crystal may have lost at 300 K. Another order, even of nearly the same energy, can halve or double a heavy mass.", "Values are capped at 50 mₑ. A heavier mass is only rough, and the interpolation's noise can make it far too light.", "The remaining notes are on the crystal's structure and ground state.", "Nearly all the compounds of Ra from which the hull is built are copies of like elements' compounds, so a missing competing phase is likelier than usual.", "r²SCAN can choose the wrong magnetic order, or give one to a crystal that really has none."], "caution": "Some of these results are doubtful; see the notes after them.", "structure": {"cell": {"a": 4.151, "b": 16.72, "c": 4.071}, "sites": [["Ra", "4c", 0, 0.1624, 0.25], ["Cu", "4c", 0, 0.4396, 0.25], ["O", "4c", 0, 0.3269, 0.25], ["O", "4c", 0, 0.5512, 0.25]], "relaxed_in": "r²SCAN", "starting_structure": "a guess, made by putting other elements into another crystal's structure, with its cell estimated from like compounds, by learned potentials and a fit to DFT's volumes"}, "values": {"electron_mass_mₑ": 2.7, "electron_masses_by_direction_mₑ": {"along c": 0.94, "along b": 23, "along a": "over 50"}, "electron_density_of_states_mass_mₑ": 9.3, "effective_density_of_conduction_states_at_300_K_per_cm3": 7.2e+20, "distance_to_the_next_conduction_band_of_its_spin_eV": 0.12, "hole_mass_mₑ": 1.1, "hole_masses_by_direction_mₑ": {"along c": 0.36, "along a": 15, "along b": "over 50"}, "hole_density_of_states_mass_mₑ": 4.6, "effective_density_of_valence_states_at_300_K_per_cm3": 2.5e+20, "distance_to_the_next_valence_band_of_its_spin_eV": 0.19}, "ground_state": {"method": "r²SCAN", "program": "dft", "energy_above_hull_meV_per_atom": 0, "magnetic_order": "antiferromagnetic"}, "notes_on_the_results": {"notes": ["Electrons: 0.94 mₑ along c, 23.3 along b and 240 along a, with a harmonic mean of 2.71. Their density-of-states mass, with all bands and valleys, is 9.34 mₑ. At the edge's own wavevector, the next band of its spin lies 0.20 eV higher. Among the states within 0.1 eV of the edge, that vertical distance falls to about 0.12 eV.", "Holes: 0.36 mₑ along c, 15.4 along a and 61 along b, with a harmonic mean of 1.06. Their density-of-states mass, with all bands and valleys, is 4.65 mₑ. At the edge's own wavevector, the next band of its spin lies 0.37 eV lower. Among the states within 0.1 eV of the edge, that vertical distance falls to about 0.19 eV.", "The gap of these bands, 0.92 eV, is well under HSE06's, 2.80, but HSE06 can overstate the gaps of such compounds, so either may be the nearer.", "The magnetic cell is twice as large as the crystal's primitive cell. That folds the bands, so the next band can be the same one, brought from another wavevector.", "The remaining notes are on the crystal's structure and ground state.", "Without a U, the gap in r²SCAN of a compound with moments on an open d shell can be several times too narrow."]}, "run_times": {"this_property": ["r²SCAN single point with band energies, 7 runs (16 atoms, 150 k-points, spin-polarised): from 30 s (bands at 116 k-points) to 2.9 min (bands at 320 k-points) on 16 vCPUs, summing to 11 min.", "BoltzTraP2, band interpolation and Boltzmann transport (16 atoms, 8 bands, 665 irreducible k-points): 28 s on 4 vCPUs (Intel Xeon).", "Together these used 3.0 vCPU-hours."]}}